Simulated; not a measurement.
{"formula": "Ra2PbO4", "space_group": "I4/mmm", "property": "Bader charges", "method": {"name": "r²SCAN, with Bader's analysis of the density", "program": "our DFT code", "known_error": "In our tests on over 100 crystals, our DFT code's and VASP's mean charges of an element differed by 0.01 e in the median, and by about 0.3 e at most, in perchlorates, where our DFT code's match a calculation with all the electrons."}, "notes": ["A Bader charge is not an oxidation state: in a salt it's usually smaller, and in an alloy it also counts how the atoms share the space.", "Our own script averages the atoms' charges, and gives any maximum of the density on a bond between two like atoms of a non-metal or metalloid to those atoms.", "The values leave out spin–orbit coupling.", "The remaining notes are on the crystal's structure and ground state.", "Rough estimates, from structures that learned potentials relaxed, put some other structures of this formula higher, and DFT didn't calculate them.", "Nearly all the compounds of Ra from which the hull is built are copies of like elements' compounds, so a missing competing phase is likelier than usual.", "The gap in r²SCAN is typically 20 to 30% too narrow, by our tests."], "structure": {"cell": {"a": 4.38, "c": 13.673}, "sites": [["Ra", "4e", 0, 0, 0.3558], ["Pb", "2a", 0, 0, 0], ["O", "4c", 0, 0.5, 0], ["O", "4e", 0, 0, 0.1579]], "relaxed_in": "r²SCAN", "starting_structure": "a guess, made by putting other elements into another crystal's structure, with its cell estimated from like compounds, by learned potentials and a fit to DFT's volumes"}, "values": {"mean_charges_e": {"Ra": 1.6, "Pb": 2.05, "O": -1.31}, "mean_basin_volumes_Å3": {"Ra": 28.2, "Pb": 13.3, "O": 15.4}}, "ground_state": {"method": "r²SCAN", "program": "our DFT code", "energy_above_hull_meV_per_atom": 0, "magnetic_order": "none"}, "run_times": {"this_property": ["Our DFT code, r²SCAN single point with Bader charges (7 atoms, 288 k-points): 17 s on 4 vCPUs (Intel Xeon)."]}}